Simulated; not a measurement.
{"series": "Pairs of Si on a site of B with a defect on a site of B in zinc-blende BAs, at the charge -1", "what_changes": "the partner", "about": "These values are gathered from the members' own records, and the series may have further members that aren't given here. A pair of members is compared in the methods that have both. The methods disagree on it if two put it in opposite orders, each by more than any stated margin, and it's otherwise too close to tell if one is within that margin. Signs are counted likewise. A percentage is null where the mean size is within the margin. Agreement between methods doesn't show that they're right.", "quantities": [{"quantity": "the relaxation volume with the Fermi level tied to the valence band's edge, in Å³", "methods_and_checks": ["Plane-wave PAW DFT, from supercells' stresses, with each method on its own lattice. Against measurements, and as a share of their mean size, HSE06 missed the volumes of 12 dopants in Si, Ge, GaAs and diamond by 20% on average, the pressure shifts of 16 levels in Si, Ge, GaAs and InP by 19%, and the traceless dipoles of 6 defects in Si and diamond by 26%, with every clear sign right. Most of those levels' shifts are largely the band's own. No other host was checked, and so no oxide or nitride."], "members": [{"member": "As on a site of B", "HSE06": 30.1, "DD-r²SCAN": 30.4, "r²SCAN": 30.6}, {"member": "a vacancy of B", "HSE06": 10.8, "DD-r²SCAN": 11.1, "r²SCAN": 11.2}], "agreement": {"margin": 0.7, "all methods": {"on_each_member's_sign": {"agree": 2, "disagree": 0}, "on_each_pair's_order": {"agree": 1, "disagree": 0}}, "DD-r²SCAN against HSE06": {"on_each_member's_sign": {"agree": 2, "disagree": 0}, "on_each_pair's_order": {"agree": 1, "disagree": 0}, "mean_difference": 0.3, "mean_absolute_difference_as_percent_of_the_mean_size": 1.5, "mean_absolute_difference_in_changes_between_members_as_percent_of_their_mean_size": 0.0}, "r²SCAN against HSE06": {"on_each_member's_sign": {"agree": 2, "disagree": 0}, "on_each_pair's_order": {"agree": 1, "disagree": 0}, "mean_difference": 0.45, "mean_absolute_difference_as_percent_of_the_mean_size": 2.2, "mean_absolute_difference_in_changes_between_members_as_percent_of_their_mean_size": 0.5}}}]}